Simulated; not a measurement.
{"material": "Im-3m Mo(100) on R3m GeTe(11-20)", "family": "metals on semiconductors and insulators", "design": {"substrate": "GeTe", "film": "Mo", "fit": 1}, "method": "One abrupt interface between two stoichiometric slabs in vacuum, at 0 K, with the film strained to the substrate. Indices are on the axes of each space group's standard setting. Each crystal was relaxed beforehand in r²SCAN+rVV10 in VASP. The learned potential PET-MAD ranked its faces and endings, and with D3 chose the arrangement, and but for magnetic metals and some other magnets set the film's thinning and inner displacements and each slab's far face, which DFT holds as they are. r²SCAN+rVV10 in our DFT code (PAW, 480 eV, dipole correction) relaxed up to 6 Å on each side of the interface, and the same atoms of each slab alone, for up to three pairs of endings. The values are those of the pair with the highest work of separation less the cost of its two cuts, which is the potential's less what the bare slabs gain in DFT. Band edges are those of the unstrained bulk crystals in HSE06, plus any spin–orbit shift, lined up by the atoms' potentials in each slab's middle, and followed to the interface along any field there. The spin–orbit shifts of GeTe are HSE06's own, on that build. They're how far the whole zone's edges move, against the mean potential, when the coupling is turned on.", "check_against_measurements": {"summary": "The barriers were compared with published measurements on 249 pairs, whatever face was measured and with a pair's two barriers related by its measured gap, and were 0.45 eV off for electrons and 0.53 for holes (root mean square), with the largest misses on wide gaps. Their differences between two substrates under one metal beat predicting none, though for electrons only narrowly without the gaps of over 5 eV, but those between two metals on one substrate didn't: they were 0.44 eV off against 0.38, though 70% of those measured at 0.2 eV or more had the right sign. The works were compared with those of 62 pairs, mostly from liquid drops on ceramics or glass and then raised by 28% (the median by which the solid metals' calculated surface energies exceed their liquids' measured surface tensions), and were 0.76 J/m² too high on average, most of all on nitrides, SiC and diamond, and their differences were worse than predicting none (1.04 against 0.54 J/m²). The dipole is unchecked. Where two metals' barriers were calculated to differ by 0.65 eV or more, the measured difference was typically a third of that, so a ranking of metals is the calculation's, and may not hold in real contacts. The 25 electron barriers that were calculated at 0.6 eV or less, with 1.5 eV or more for holes, were 0.5 eV too low on average. About a fifth of the library was added after this comparison: most of its magnets, ordered alloys and semimetals, every crystal of over 24 atoms, and those with Pr, Nd or a noble gas. Eleven electron barriers with those metals, seven of them Cr's, were then 0.77 eV off, or 0.43 without Cr on BN, which was 2.2 eV too low. Three more were stopped unfinished.", "properties": {"electron barrier": {"bar": "missed, with an error in a change of substrate of 0.63 eV, against a bar of 0.40 and 1.31 for predicting no change", "least_change_taken_as_resolved": "0.65 eV"}, "hole barrier": {"bar": "missed, with an error in a change of substrate of 0.80 eV, against a bar of 0.40 and 1.71 for predicting no change", "least_change_taken_as_resolved": "0.8 eV"}}, "failed": {"a barrier's change between two metals on one substrate": "an error of 0.44 eV, against a bar of 0.40 and 0.38 for predicting no change", "work of separation": "an error in a change of 1.04 J/m², against a bar of 0.45 and 0.54 for predicting no change"}}, "known_limit": "Against measurements of liquid metals on crystals with a gap, this method's works of separation did worse than predicting no change. They are those of ideal, clean faces, and can be many times the measured ones, above all on diamond, SiC and nitrides. Our DFT code often warns that a k-mesh, which is shifted off Γ, lacks the crystal's symmetry. For 107 bulk crystals with that warning, the HSE06 gaps were within 0.1 eV of VASP's. Its effect on the slabs is untested.", "warnings": ["Nothing tests how far the two crystals would react in time, or whether this interface could be grown. Other faces, endings or oxygen contents can give very different values."], "caution": "Some of these results are doubtful; see the notes after them.", "substrate": {"formula": "GeTe", "space_group": "R3m", "lattice_lengths_A": [4.177, 4.177, 10.751], "face": "(11-20)", "cells_in_the_ending": 1, "outer_planes_before_relaxing": "GeTe, GeTe at 2.1 Å", "on_the_relaxed_bare_face": "each element's outermost atom lies at a depth of 0.0 Å for Te and 0.2 Å for Ge", "hse06_gap_eV": 0.6, "r2scan_rvv10_gap_without_spin_orbit_coupling_eV": 0.55, "spin_orbit_coupling_included": true, "bare_ionisation_energy_eV": 4.68, "bare_electron_affinity_eV": 4.08}, "film": {"formula": "Mo", "space_group": "Im-3m", "lattice_lengths_A": [3.149, 3.149, 3.149], "face": "(100)", "cells_in_the_ending": 1, "outer_planes_before_relaxing": "Mo, Mo at 1.6 Å", "note": "The lattice lengths are the unstrained crystal's, and the bare levels the strained film's.", "bare_work_function_eV": 4.08}, "fit": "8 cells of Mo(100) on 3 of GeTe(11-20), with [01-1] along [1-10-1], in 77.8 Å² and 130 atoms; the film is strained by +2.2% and −4.1% in the plane and +0.8% along its normal", "values": {"electron_barrier_eV": 0.67, "hole_barrier_eV": -0.07, "work_of_separation_J_per_m2": 3.25, "shortest_distance_across_A": 2.51, "interface_dipole_eV": -0.67}, "standard_errors": {"electron_barrier_eV": 0.2, "hole_barrier_eV": 0.2, "interface_dipole_eV": 0.2}, "definitions": {"electron_barrier_eV": "The substrate's conduction edge less the Fermi level.", "hole_barrier_eV": "The Fermi level less the substrate's valence edge.", "work_of_separation_J_per_m2": "The energy to part the interface into two relaxed slabs, with the film still strained.", "shortest_distance_across_A": "The shortest distance between an atom of the substrate and one of the film.", "interface_dipole_eV": "How far joining raises the film's levels against the substrate's, from where a common vacuum level puts them.", "standard_errors": "Rough allowances for tied endings, a field in a slab, charge in r²SCAN's bands or a semimetal's gap on the k-mesh. They aren't statistical, and leave out the method's own error."}, "search": ["the learned potential PET-MAD, with D3's dispersion, relaxed 32 placings, and has a work of separation of 3.20 J/m² for this one", "GeTe ends, before relaxing and in one cell of its face, in GeTe, GeTe at 2.1 Å"], "other_endings": [], "bonding": "shortest distance across 2.51 Å (Mo–Ge, the film's atom first); contacts within 1.17 times their covalent radii and 0.7 Å of both atoms' shortest: Mo–Ge 19.3 per nm² at 2.51–2.96 Å, Mo–Te 16.7 per nm² at 2.67–3.35 Å", "structure": {"cell_A": [[4.32, 0.0, 0.0], [0.843, 18.006, 0.0], [0.0, 0.0, 48.0]], "symbols": "Ge Te Ge Te Ge Te Ge Te Ge Te Ge Te Ge Te Ge Te Ge Te Ge Te Ge Te Ge Te Ge Te Ge Te Ge Te Ge Te Ge Te Ge Te Ge Te Ge Te Ge Te Ge Te Ge Te Ge Te Ge Te Ge Te Ge Te Ge Te Ge Te Ge Te Ge Te Ge Te Ge Te Mo Mo Mo Mo Mo Mo Mo Mo Mo Mo Mo Mo Mo Mo Mo Mo Mo Mo Mo Mo Mo Mo Mo Mo Mo Mo Mo Mo Mo Mo Mo Mo Mo Mo Mo Mo Mo Mo Mo Mo Mo Mo Mo Mo Mo Mo Mo Mo Mo Mo Mo Mo Mo Mo Mo Mo Mo Mo Mo Mo Mo Mo Mo Mo", "substrate_atoms": 66, "positions_from_the_learned_potential_A": [[4.3, 6.07, 7.22], [4.1, 2.76, 6.95], [2.08, 2.94, 8.83], [2.08, 5.78, 9.02], [4.51, 6.08, 11.29], [4.14, 2.79, 11.21], [2.28, 2.99, 13.28], [2.13, 5.79, 13.28], [4.58, 5.99, 15.37], [4.15, 2.79, 15.37], [2.28, 2.99, 17.45], [2.13, 5.79, 17.45], [4.58, 5.99, 19.54], [4.15, 2.79, 19.54], [2.28, 2.99, 21.63], [2.13, 5.79, 21.63], [4.41, 6.02, 23.83], [4.12, 2.82, 23.95], [2.03, 3.29, 25.84], [2.12, 5.95, 25.7], [1.87, 4.16, 28.81], [3.92, 1.82, 28.25], [4.58, 12.07, 7.22], [4.39, 8.76, 6.95], [2.36, 8.94, 8.83], [2.36, 11.78, 9.02], [4.79, 12.08, 11.29], [4.42, 8.8, 11.21], [2.56, 8.99, 13.28], [2.41, 11.8, 13.28], [4.86, 11.99, 15.37], [4.43, 8.8, 15.37], [2.56, 8.99, 17.45], [2.41, 11.8, 17.45], [4.86, 11.99, 19.54], [4.43, 8.8, 19.54], [2.56, 8.99, 21.63], [2.41, 11.8, 21.63], [4.86, 11.87, 23.64], [4.49, 8.8, 23.62], [4.25, 9.82, 26.32], [2.1, 11.6, 25.94], [4.33, 10.84, 28.86], [2.1, 8.31, 28.38], [4.02, 0.07, 7.22], [4.67, 14.76, 6.95], [2.64, 14.94, 8.83], [2.65, 17.79, 9.02], [4.23, 0.08, 11.29], [4.7, 14.8, 11.21], [2.84, 14.99, 13.28], [2.7, 17.8, 13.28], [5.14, 17.99, 15.37], [4.71, 14.8, 15.37], [2.84, 14.99, 17.45], [2.7, 17.8, 17.45], [5.14, 17.99, 19.54], [4.71, 14.8, 19.54], [2.84, 14.99, 21.63], [2.7, 17.8, 21.63], [5.03, 17.96, 23.93], [4.74, 14.75, 23.8], [2.78, 14.93, 25.77], [2.72, 17.68, 25.87], [2.51, 17.43, 28.76], [4.57, 14.85, 28.25], [4.36, 10.71, 41.05], [2.19, 10.71, 39.67], [4.35, 10.71, 38.0], [2.19, 10.71, 36.45], [4.35, 10.72, 34.85], [2.19, 10.72, 33.3], [4.34, 10.7, 31.72], [2.16, 10.64, 30.19], [4.57, 15.21, 41.05], [2.4, 15.21, 39.67], [4.56, 15.21, 38.0], [2.4, 15.21, 36.45], [4.56, 15.21, 34.83], [2.4, 15.21, 33.28], [4.57, 15.22, 31.68], [2.43, 15.23, 30.14], [2.3, 12.96, 41.05], [4.46, 12.96, 39.67], [2.3, 12.96, 38.0], [4.46, 12.96, 36.45], [2.3, 12.96, 34.84], [4.46, 12.96, 33.32], [2.3, 12.97, 31.66], [4.45, 12.99, 30.22], [3.94, 1.71, 41.05], [1.77, 1.71, 39.67], [3.93, 1.71, 38.0], [1.77, 1.71, 36.45], [3.93, 1.7, 34.82], [1.77, 1.71, 33.26], [3.93, 1.69, 31.66], [1.77, 1.7, 30.08], [2.51, 17.46, 41.05], [4.67, 17.46, 39.67], [2.51, 17.47, 38.0], [4.67, 17.46, 36.45], [2.51, 17.47, 34.83], [4.67, 17.46, 33.26], [2.51, 17.45, 31.67], [4.67, 17.46, 30.08], [4.15, 6.21, 41.05], [1.98, 6.21, 39.67], [4.14, 6.21, 38.0], [1.98, 6.21, 36.45], [4.14, 6.2, 34.84], [1.98, 6.2, 33.32], [4.14, 6.22, 31.67], [1.99, 6.27, 30.24], [1.88, 3.96, 41.05], [4.04, 3.96, 39.67], [1.88, 3.96, 38.0], [4.03, 3.96, 36.45], [1.88, 3.95, 34.84], [4.03, 3.96, 33.28], [1.87, 3.95, 31.69], [4.03, 3.93, 30.15], [2.09, 8.46, 41.05], [4.25, 8.46, 39.67], [2.09, 8.46, 38.0], [4.25, 8.46, 36.45], [2.09, 8.46, 34.85], [4.24, 8.46, 33.31], [2.09, 8.46, 31.74], [4.26, 8.48, 30.19]], "relaxed_positions_A": [[4.3, 6.07, 7.22], [4.1, 2.76, 6.95], [2.08, 2.94, 8.83], [2.08, 5.78, 9.02], [4.51, 6.08, 11.29], [4.14, 2.79, 11.21], [2.28, 2.99, 13.28], [2.13, 5.79, 13.28], [4.58, 5.99, 15.37], [4.15, 2.79, 15.37], [2.28, 2.99, 17.45], [2.13, 5.79, 17.45], [4.58, 5.99, 19.54], [4.15, 2.79, 19.54], [2.28, 2.99, 21.63], [2.13, 5.79, 21.63], [4.45, 6.07, 23.76], [4.11, 2.84, 23.96], [1.99, 3.45, 25.9], [2.13, 6.05, 25.65], [1.85, 4.18, 28.69], [3.92, 1.76, 28.27], [4.58, 12.07, 7.22], [4.39, 8.76, 6.95], [2.36, 8.94, 8.83], [2.36, 11.78, 9.02], [4.79, 12.08, 11.29], [4.42, 8.8, 11.21], [2.56, 8.99, 13.28], [2.41, 11.8, 13.28], [4.86, 11.99, 15.37], [4.43, 8.8, 15.37], [2.56, 8.99, 17.45], [2.41, 11.8, 17.45], [4.86, 11.99, 19.54], [4.43, 8.8, 19.54], [2.56, 8.99, 21.63], [2.41, 11.8, 21.63], [4.84, 11.92, 23.62], [4.49, 8.86, 23.62], [4.28, 9.9, 26.38], [2.1, 11.64, 25.88], [4.31, 10.88, 28.79], [2.08, 8.23, 28.38], [4.02, 0.07, 7.22], [4.67, 14.76, 6.95], [2.64, 14.94, 8.83], [2.65, 17.79, 9.02], [4.23, 0.08, 11.29], [4.7, 14.8, 11.21], [2.84, 14.99, 13.28], [2.7, 17.8, 13.28], [5.14, 17.99, 15.37], [4.71, 14.8, 15.37], [2.84, 14.99, 17.45], [2.7, 17.8, 17.45], [5.14, 17.99, 19.54], [4.71, 14.8, 19.54], [2.84, 14.99, 21.63], [2.7, 17.8, 21.63], [5.07, 17.99, 23.87], [4.76, 14.8, 23.77], [2.77, 14.93, 25.72], [2.74, 17.66, 25.87], [2.49, 17.39, 28.7], [4.52, 14.67, 28.2], [4.34, 10.67, 41.01], [2.18, 10.67, 39.63], [4.34, 10.67, 37.96], [2.18, 10.67, 36.41], [4.34, 10.67, 34.8], [2.17, 10.66, 33.27], [4.32, 10.66, 31.67], [2.15, 10.57, 30.17], [4.55, 15.17, 41.01], [2.39, 15.17, 39.63], [4.55, 15.17, 37.96], [2.39, 15.17, 36.41], [4.55, 15.18, 34.77], [2.39, 15.16, 33.26], [4.56, 15.19, 31.63], [2.4, 15.23, 30.09], [2.29, 12.92, 41.01], [4.44, 12.92, 39.63], [2.28, 12.92, 37.96], [4.44, 12.92, 36.41], [2.28, 12.93, 34.79], [4.44, 12.92, 33.28], [2.28, 12.91, 31.65], [4.43, 12.93, 30.22], [3.92, 1.67, 41.01], [1.76, 1.67, 39.63], [3.92, 1.67, 37.96], [1.76, 1.67, 36.41], [3.92, 1.67, 34.76], [1.76, 1.67, 33.25], [3.92, 1.66, 31.62], [1.76, 1.66, 30.07], [2.5, 17.42, 41.01], [4.65, 17.42, 39.63], [2.49, 17.42, 37.96], [4.65, 17.42, 36.41], [2.5, 17.43, 34.78], [4.65, 17.42, 33.25], [2.5, 17.42, 31.64], [4.66, 17.45, 30.13], [4.13, 6.17, 41.01], [1.97, 6.17, 39.63], [4.13, 6.17, 37.96], [1.97, 6.17, 36.41], [4.13, 6.16, 34.79], [1.96, 6.16, 33.29], [4.13, 6.17, 31.66], [1.96, 6.2, 30.23], [1.87, 3.92, 41.01], [4.02, 3.92, 39.63], [1.86, 3.92, 37.96], [4.02, 3.92, 36.41], [1.86, 3.91, 34.78], [4.02, 3.92, 33.25], [1.86, 3.92, 31.64], [4.01, 3.86, 30.12], [2.08, 8.42, 41.01], [4.23, 8.42, 39.63], [2.07, 8.42, 37.96], [4.23, 8.42, 36.41], [2.07, 8.42, 34.8], [4.23, 8.42, 33.28], [2.07, 8.4, 31.69], [4.24, 8.47, 30.16]], "largest_force_eV_per_A": 0.043}, "notes_on_the_results": {"warnings": ["The Fermi level has reached r²SCAN's own valence band, whose carriers hold it back, so the barriers are less sure. The edges are read just behind the relaxed atoms.", "A negative barrier's size isn't reliable, since the edges were corrected after the charge had settled, and the k-mesh misses the band's extremum. It means that there is little or no barrier, and that the other is about the gap.", "The joined cell has rearranged, moving an atom of Ge in GeTe by 2.5 Å, and another search could end elsewhere.", "The crystals have begun to react or mix, and the values include that. These atoms have lost at least half of their shortest bonds to their own crystal, and are bonded to the other: 1 Ge of GeTe (from Te to Mo).", "The comparison with measurements had no search of the whole zone, and took every spin–orbit shift from r²SCAN, so it doesn't test how the edges of GeTe are found here."]}, "run_times": ["structure search with the learned potential PET-MAD and D3 (130 atoms): 160 s on 16 vCPUs (Intel Xeon).", "r²SCAN+rVV10 potentials and edges of a bulk crystal in our DFT code (2 atoms): 11 s on 16 vCPUs (AMD EPYC).", "HSE06 band edges of a bulk crystal in our DFT code (2 atoms): 11 s on 16 vCPUs (AMD EPYC).", "r²SCAN+rVV10 relaxation of a slab in our DFT code, 3 runs (64 to 130 atoms): 98 to 639 s each on 16 vCPUs (AMD EPYC).", "r²SCAN+rVV10 single point of a slab in our DFT code (130 atoms): 350 s on 60 vCPUs (Intel Xeon).", "r²SCAN+rVV10 single point of a slab in our DFT code, 2 runs (64 to 66 atoms): 83 to 102 s each on 16 vCPUs (AMD EPYC).", "HSE06 band edges of GeTe, at listed points and over the zone, in our DFT code (2 atoms): 11 s on 16 vCPUs (AMD EPYC).", "HSE06 band edges of GeTe over the zone, without and with spin–orbit coupling, each started from r²SCAN, in our DFT code (2 atoms): 110 s on 16 vCPUs (Intel Xeon)."]}